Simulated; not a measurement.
{"series": "Thermal ALD from [CuCl]3 and Al(N(CH3)2)3 and then H2", "what_changes": "the film or its face", "about": "These values are gathered from the members' own records, and the series may have further members that aren't given here. A pair of members is compared in the methods that have both. The methods disagree on it if two put it in opposite orders, each by more than any stated margin, and it's otherwise too close to tell if one is within that margin. Signs are counted likewise. A percentage is null where the mean size is within the margin. Agreement between methods doesn't show that they're right.", "quantities": [{"quantity": "the lowest temperature at which the film grows, limited or not, in K", "methods_and_checks": ["Our own mean-field simulations of thermal ALD on one face of the film, every 25 °C from 50 to 650 °C, with rate constants from plane-wave DFT: rev-vdW-DF2's structures and vibrations, and each functional's single points. Doses are 10 Pa of the precursor for 2 s and 100 Pa of each co-reactant for 10 s. optB88-vdW is close kin to rev-vdW-DF2, and RPBE has no dispersion, which can give a molecule a false barrier to landing. The model has only the film's own surface and buries free carbon only where a quantity says so, so it can miss the decomposition that ends a real window. It assumes that by-products never return, so that an uphill cycle can run, that a dose of Si or B limits itself, and that just one layer of a compound film can react in a cycle, and mixes freely. It also assumes that H and a co-reactant's own species don't crowd the precursor's, though in DFT's layers they do. Many windows rest on that, so a note gives rev-vdW-DF2's value with shared crowding where it differs. Each cycle has its own list of steps, whose choice can change a carbon-bearing precursor's growth hundreds of times, and decide whether there is any. A full layer can jam, since a step's products need their whole size in it, which can give a false lack of growth. Growth can be very sensitive to those sizes: making one residue 7% smaller cut one cycle's a hundredfold, and giving fragments that differ only in H their own sizes, in place of one, moved some onsets by over 200 K, in several functionals alike. Growth counts as the film's where it's near its composition, the precursor doesn't go on depositing with its residues, and no one foreign solid stays favoured, with over one atom a nm² of its foreign elements on the face, through all the doses (in unlimited growth, the precursor's) of the last cycle, or of most of the last ones where they swing. One usually is after some dose, so a real film may be impure. Growth doesn't count as self-limited where a longer dose of the precursor, or of a co-reactant with Al or Zn, was found to raise the deposit steeply, to several layers. All four functionals put every checked deposition from a halide, a carbonyl or RuO4 too far uphill, by about half of its enthalpy's mean size, so a lack of growth, or etching, may be false even where they agree. This model missed our pass mark against published processes (70% of each outcome right, and temperatures within 50 K, better than guessing their median and 75% in order). So did an earlier version, whose cases guided its changes. It ran at its own doses, on flat faces, and is fitted to no case, but wasn't built blind to any. Growth counted, self-limited or not, at any temperature that the paper tried, unless one foreign solid stayed favoured. The figures are rev-vdW-DF2's. Its new cases are too few for a pass. Of 6 processes that grew the metal, it grew it in 3, but all of those are just old cases with one more dose. In 6 that grew an oxide or a nitride, it grew no metal, but nothing else either. For 7 precursors, its temperatures of decomposition were a mean 219 K from the published ones (42% of the absolute temperature; +162 K with its sign), or 120 K (23%; +40 K) if their carbon can become graphite, against 85 K for guessing their median. Many of the published ones are only upper bounds, and one is disputed. On the old cases, which are no test of the changes, it grew the metal in 19 of the 24 that did (RPBE in 4, and rev-vdW-DF2 in 2 if every adsorbate crowds every other), and wrongly in 3 of the 11 that didn't. It was off by 78 K (16%; +58 K) in 18 lowest reported temperatures of growth, against 47 K for guessing, and by 267 K (50%; +255 K) in 8 of decomposition, or 126 K (24%; +37 K) with graphite, against 86 K. Temperatures outside 50 to 650 °C count as those ends, and without graphite 9 of the 15 precursors didn't decompose below 650 °C. Most of the processes that grew the metal burn the ligands of Ru, Rh or Ir, and none confirms the model's growth from a chloride, or of a silicide or an aluminide. The model also missed our pass mark on published processes for Co, Cu, Ni, Pt, W and four nitrides, with no silicide or aluminide among them. They were listed beforehand, but the model was then changed after runs on closely related cycles, and a few weren't calculated. In rev-vdW-DF2 it grew the metal in 13 of 15 that did (7 if every adsorbate crowds every other, and 4 in RPBE), though two of those were only a Cu precursor's own decomposition. The count stayed at 13 until more of nitrogen's steps were added, which made it 14, but that came after these results had been seen, so the gain is no test. It grew the metal in just 2 of 12 more that had been set aside as poorer tests. It grew a conducting nitride in 2 of 10 that did, and only from 450 °C. Of 28 that gave an oxide, another nitride or nothing, it wrongly grew the conductor in 11 (4 with that crowding), and nothing in 14. With O₂ or O₃ as the only co-reactant, all 12 processes of Co, Cu, Ni and W really gave oxides, but it gave the metal in 7. It was off by a mean 122 K (23% of the absolute temperature; +89 K with its sign) in 11 lowest reported temperatures of growth, most of all on the nitrides, against 79 K for guessing their median. In 11 temperatures of decomposition, many only bounds and none on Cu or Ni, it was off by 264 K (51%; +264 K), or 135 K (26%; +84 K) with graphite, against 66 K. Those figures count as 650 °C the 2 that didn't grow below that, and the 7 that didn't decompose (1 with graphite)."], "members": [{"member": "η₂-CuAl(001)", "note": "None up to 923 K in rev-vdW-DF2, r²SCAN+rVV10 and optB88-vdW. The cycles already deposit from 423 K in rev-vdW-DF2 (solid C), 523 K in r²SCAN+rVV10 (solid C) and 423 K in optB88-vdW (solid C), and only the favouring of that solid keeps this from counting. How much of it would form wasn't calculated. For this halide the functionals may err downhill. rev-vdW-DF2's enthalpy of 1/4 [CuCl]4(g) → Cu(s) + 1/2 Cl2(g) at 25 °C is 0.72 eV, 28% under ωB97M-V's 1.00 (which uses the metal's measured sublimation), and optB88-vdW's is near it. So their growth, above all by the precursor alone, may be false or begin too cold. Any metal from the precursor by itself grows at this compound face's rates, though it would soon cover the face, so such growth may be false. In rev-vdW-DF2 CuCl's dose is over 10,000 times its vapour pressure at 50 °C, so it would probably just condense there. The model doesn't let it, so any growth there may be false. At 175 °C in optB88-vdW the cycles don't settle, but swing, and their mean is given. Such swings need the model's uniform layer, and may not be real. In rev-vdW-DF2 at 150 to 400 °C a dose converts or removes nearly all of the main solid in the one layer within reach, so with a deeper reach it might go on. Near or below the simulated amounts of Cl*, DFT's layers rebuild the face or react, so their saturation is unsure, and a real face may go on reacting.", "RPBE": 373.0}, {"member": "θ-CuAl₂(001)", "note": "None up to 923 K in rev-vdW-DF2, r²SCAN+rVV10, optB88-vdW and RPBE. For this halide the functionals may err downhill. rev-vdW-DF2's enthalpy of 1/4 [CuCl]4(g) → Cu(s) + 1/2 Cl2(g) at 25 °C is 0.72 eV, 28% under ωB97M-V's 1.00 (which uses the metal's measured sublimation), and optB88-vdW's is near it. So their growth, above all by the precursor alone, may be false or begin too cold. Any metal from the precursor by itself grows at this compound face's rates, though it would soon cover the face, so such growth may be false. In rev-vdW-DF2 CuCl's dose is over 10,000 times its vapour pressure at 50 °C, so it would probably just condense there. The model doesn't let it, so any growth there may be false. Growth counts as self-limited at 300 to 575 °C in RPBE, though it's unlimited at a lower temperature. Only thresholds tell the two apart, so it may still rise in step with the dose. At 200 to 225 °C in RPBE the cycles don't settle, but swing, and their mean is given. Such swings need the model's uniform layer, and may not be real. In rev-vdW-DF2 at 150 to 225 °C a dose converts or removes nearly all of the main solid in the one layer within reach, so with a deeper reach it might go on. Near or below the simulated amounts of Cu*, Cl* and N*, DFT's layers rebuild the face or react, so their saturation is unsure, and a real face may go on reacting."}, {"member": "θ-CuAl₂(101)", "note": "None up to 923 K in r²SCAN+rVV10. With shared crowding, 823 K. For this halide the functionals may err downhill. rev-vdW-DF2's enthalpy of 1/4 [CuCl]4(g) → Cu(s) + 1/2 Cl2(g) at 25 °C is 0.72 eV, 28% under ωB97M-V's 1.00 (which uses the metal's measured sublimation), and optB88-vdW's is near it. So their growth, above all by the precursor alone, may be false or begin too cold. Any metal from the precursor by itself grows at this compound face's rates, though it would soon cover the face, so such growth may be false. In rev-vdW-DF2 CuCl's dose is over 10,000 times its vapour pressure at 50 °C, so it would probably just condense there. The model doesn't let it, so any growth there may be false. In rev-vdW-DF2 at 225 to 400 °C a dose converts or removes nearly all of the main solid in the one layer within reach, so with a deeper reach it might go on. Near or below the simulated amounts of Cu* and Cl*, DFT's layers rebuild the face or react, so their saturation is unsure, and a real face may go on reacting.", "rev-vdW-DF2": 598.0, "optB88-vdW": 598.0, "RPBE": 748.0}]}, {"quantity": "the lowest temperature at which the precursor by itself goes on depositing its metal, or a carbide, nitride, oxide or phosphide of it, in K", "methods_and_checks": ["Our own mean-field simulations of thermal ALD on one face of the film, every 25 °C from 50 to 650 °C, with rate constants from plane-wave DFT: rev-vdW-DF2's structures and vibrations, and each functional's single points. Doses are 10 Pa of the precursor for 2 s and 100 Pa of each co-reactant for 10 s. optB88-vdW is close kin to rev-vdW-DF2, and RPBE has no dispersion, which can give a molecule a false barrier to landing. The model has only the film's own surface and buries free carbon only where a quantity says so, so it can miss the decomposition that ends a real window. It assumes that by-products never return, so that an uphill cycle can run, that a dose of Si or B limits itself, and that just one layer of a compound film can react in a cycle, and mixes freely. It also assumes that H and a co-reactant's own species don't crowd the precursor's, though in DFT's layers they do. Many windows rest on that, so a note gives rev-vdW-DF2's value with shared crowding where it differs. Each cycle has its own list of steps, whose choice can change a carbon-bearing precursor's growth hundreds of times, and decide whether there is any. A full layer can jam, since a step's products need their whole size in it, which can give a false lack of growth. Growth can be very sensitive to those sizes: making one residue 7% smaller cut one cycle's a hundredfold, and giving fragments that differ only in H their own sizes, in place of one, moved some onsets by over 200 K, in several functionals alike. Growth counts as the film's where it's near its composition, the precursor doesn't go on depositing with its residues, and no one foreign solid stays favoured, with over one atom a nm² of its foreign elements on the face, through all the doses (in unlimited growth, the precursor's) of the last cycle, or of most of the last ones where they swing. One usually is after some dose, so a real film may be impure. Growth doesn't count as self-limited where a longer dose of the precursor, or of a co-reactant with Al or Zn, was found to raise the deposit steeply, to several layers. All four functionals put every checked deposition from a halide, a carbonyl or RuO4 too far uphill, by about half of its enthalpy's mean size, so a lack of growth, or etching, may be false even where they agree. This model missed our pass mark against published processes (70% of each outcome right, and temperatures within 50 K, better than guessing their median and 75% in order). So did an earlier version, whose cases guided its changes. It ran at its own doses, on flat faces, and is fitted to no case, but wasn't built blind to any. Growth counted, self-limited or not, at any temperature that the paper tried, unless one foreign solid stayed favoured. The figures are rev-vdW-DF2's. Its new cases are too few for a pass. Of 6 processes that grew the metal, it grew it in 3, but all of those are just old cases with one more dose. In 6 that grew an oxide or a nitride, it grew no metal, but nothing else either. For 7 precursors, its temperatures of decomposition were a mean 219 K from the published ones (42% of the absolute temperature; +162 K with its sign), or 120 K (23%; +40 K) if their carbon can become graphite, against 85 K for guessing their median. Many of the published ones are only upper bounds, and one is disputed. On the old cases, which are no test of the changes, it grew the metal in 19 of the 24 that did (RPBE in 4, and rev-vdW-DF2 in 2 if every adsorbate crowds every other), and wrongly in 3 of the 11 that didn't. It was off by 78 K (16%; +58 K) in 18 lowest reported temperatures of growth, against 47 K for guessing, and by 267 K (50%; +255 K) in 8 of decomposition, or 126 K (24%; +37 K) with graphite, against 86 K. Temperatures outside 50 to 650 °C count as those ends, and without graphite 9 of the 15 precursors didn't decompose below 650 °C. Most of the processes that grew the metal burn the ligands of Ru, Rh or Ir, and none confirms the model's growth from a chloride, or of a silicide or an aluminide. The model also missed our pass mark on published processes for Co, Cu, Ni, Pt, W and four nitrides, with no silicide or aluminide among them. They were listed beforehand, but the model was then changed after runs on closely related cycles, and a few weren't calculated. In rev-vdW-DF2 it grew the metal in 13 of 15 that did (7 if every adsorbate crowds every other, and 4 in RPBE), though two of those were only a Cu precursor's own decomposition. The count stayed at 13 until more of nitrogen's steps were added, which made it 14, but that came after these results had been seen, so the gain is no test. It grew the metal in just 2 of 12 more that had been set aside as poorer tests. It grew a conducting nitride in 2 of 10 that did, and only from 450 °C. Of 28 that gave an oxide, another nitride or nothing, it wrongly grew the conductor in 11 (4 with that crowding), and nothing in 14. With O₂ or O₃ as the only co-reactant, all 12 processes of Co, Cu, Ni and W really gave oxides, but it gave the metal in 7. It was off by a mean 122 K (23% of the absolute temperature; +89 K with its sign) in 11 lowest reported temperatures of growth, most of all on the nitrides, against 79 K for guessing their median. In 11 temperatures of decomposition, many only bounds and none on Cu or Ni, it was off by 264 K (51%; +264 K), or 135 K (26%; +84 K) with graphite, against 66 K. Those figures count as 650 °C the 2 that didn't grow below that, and the 7 that didn't decompose (1 with graphite)."], "members": [{"member": "η₂-CuAl(001)", "note": "None up to 923 K in RPBE. For this halide the functionals may err downhill. rev-vdW-DF2's enthalpy of 1/4 [CuCl]4(g) → Cu(s) + 1/2 Cl2(g) at 25 °C is 0.72 eV, 28% under ωB97M-V's 1.00 (which uses the metal's measured sublimation), and optB88-vdW's is near it. So their growth, above all by the precursor alone, may be false or begin too cold. Any metal from the precursor by itself grows at this compound face's rates, though it would soon cover the face, so such growth may be false. In rev-vdW-DF2 CuCl's dose is over 10,000 times its vapour pressure at 50 °C, so it would probably just condense there. The model doesn't let it, so any growth there may be false. Near or below the simulated amounts of Cl*, DFT's layers rebuild the face or react, so their saturation is unsure, and a real face may go on reacting.", "rev-vdW-DF2": 748.0, "r²SCAN+rVV10": 798.0, "optB88-vdW": 798.0}, {"member": "θ-CuAl₂(001)", "note": "None up to 923 K in RPBE. For this halide the functionals may err downhill. rev-vdW-DF2's enthalpy of 1/4 [CuCl]4(g) → Cu(s) + 1/2 Cl2(g) at 25 °C is 0.72 eV, 28% under ωB97M-V's 1.00 (which uses the metal's measured sublimation), and optB88-vdW's is near it. So their growth, above all by the precursor alone, may be false or begin too cold. Any metal from the precursor by itself grows at this compound face's rates, though it would soon cover the face, so such growth may be false. In rev-vdW-DF2 CuCl's dose is over 10,000 times its vapour pressure at 50 °C, so it would probably just condense there. The model doesn't let it, so any growth there may be false. Near or below the simulated amounts of Cu* and Cl*, DFT's layers rebuild the face or react, so their saturation is unsure, and a real face may go on reacting.", "rev-vdW-DF2": 748.0, "r²SCAN+rVV10": 798.0, "optB88-vdW": 798.0}, {"member": "θ-CuAl₂(101)", "note": "None up to 923 K in RPBE. For this halide the functionals may err downhill. rev-vdW-DF2's enthalpy of 1/4 [CuCl]4(g) → Cu(s) + 1/2 Cl2(g) at 25 °C is 0.72 eV, 28% under ωB97M-V's 1.00 (which uses the metal's measured sublimation), and optB88-vdW's is near it. So their growth, above all by the precursor alone, may be false or begin too cold. Any metal from the precursor by itself grows at this compound face's rates, though it would soon cover the face, so such growth may be false. In rev-vdW-DF2 CuCl's dose is over 10,000 times its vapour pressure at 50 °C, so it would probably just condense there. The model doesn't let it, so any growth there may be false. Near or below the simulated amounts of Cu* and Cl*, DFT's layers rebuild the face or react, so their saturation is unsure, and a real face may go on reacting.", "rev-vdW-DF2": 748.0, "r²SCAN+rVV10": 798.0, "optB88-vdW": 798.0}], "agreement": {"margin": 25.0, "all methods": {"on_each_member's_sign": {"agree": 3, "disagree": 0}, "on_each_pair's_order": {"agree": 0, "disagree": 0, "too_close_to_tell": 3}}, "r²SCAN+rVV10 against rev-vdW-DF2": {"on_each_member's_sign": {"agree": 3, "disagree": 0}, "on_each_pair's_order": {"agree": 0, "disagree": 0, "too_close_to_tell": 3}, "mean_difference": 50.0, "mean_absolute_difference_as_percent_of_the_mean_size": 6.7, "mean_absolute_difference_in_changes_between_members_as_percent_of_their_mean_size": null}, "optB88-vdW against rev-vdW-DF2": {"on_each_member's_sign": {"agree": 3, "disagree": 0}, "on_each_pair's_order": {"agree": 0, "disagree": 0, "too_close_to_tell": 3}, "mean_difference": 50.0, "mean_absolute_difference_as_percent_of_the_mean_size": 6.7, "mean_absolute_difference_in_changes_between_members_as_percent_of_their_mean_size": null}}}, {"quantity": "the width of the film's window of self-limited growth up to 400 °C, in K (25 for each temperature in it)", "methods_and_checks": ["Our own mean-field simulations of thermal ALD on one face of the film, every 25 °C from 50 to 650 °C, with rate constants from plane-wave DFT: rev-vdW-DF2's structures and vibrations, and each functional's single points. Doses are 10 Pa of the precursor for 2 s and 100 Pa of each co-reactant for 10 s. optB88-vdW is close kin to rev-vdW-DF2, and RPBE has no dispersion, which can give a molecule a false barrier to landing. The model has only the film's own surface and buries free carbon only where a quantity says so, so it can miss the decomposition that ends a real window. It assumes that by-products never return, so that an uphill cycle can run, that a dose of Si or B limits itself, and that just one layer of a compound film can react in a cycle, and mixes freely. It also assumes that H and a co-reactant's own species don't crowd the precursor's, though in DFT's layers they do. Many windows rest on that, so a note gives rev-vdW-DF2's value with shared crowding where it differs. Each cycle has its own list of steps, whose choice can change a carbon-bearing precursor's growth hundreds of times, and decide whether there is any. A full layer can jam, since a step's products need their whole size in it, which can give a false lack of growth. Growth can be very sensitive to those sizes: making one residue 7% smaller cut one cycle's a hundredfold, and giving fragments that differ only in H their own sizes, in place of one, moved some onsets by over 200 K, in several functionals alike. Growth counts as the film's where it's near its composition, the precursor doesn't go on depositing with its residues, and no one foreign solid stays favoured, with over one atom a nm² of its foreign elements on the face, through all the doses (in unlimited growth, the precursor's) of the last cycle, or of most of the last ones where they swing. One usually is after some dose, so a real film may be impure. Growth doesn't count as self-limited where a longer dose of the precursor, or of a co-reactant with Al or Zn, was found to raise the deposit steeply, to several layers. All four functionals put every checked deposition from a halide, a carbonyl or RuO4 too far uphill, by about half of its enthalpy's mean size, so a lack of growth, or etching, may be false even where they agree. This model missed our pass mark against published processes (70% of each outcome right, and temperatures within 50 K, better than guessing their median and 75% in order). So did an earlier version, whose cases guided its changes. It ran at its own doses, on flat faces, and is fitted to no case, but wasn't built blind to any. Growth counted, self-limited or not, at any temperature that the paper tried, unless one foreign solid stayed favoured. The figures are rev-vdW-DF2's. Its new cases are too few for a pass. Of 6 processes that grew the metal, it grew it in 3, but all of those are just old cases with one more dose. In 6 that grew an oxide or a nitride, it grew no metal, but nothing else either. For 7 precursors, its temperatures of decomposition were a mean 219 K from the published ones (42% of the absolute temperature; +162 K with its sign), or 120 K (23%; +40 K) if their carbon can become graphite, against 85 K for guessing their median. Many of the published ones are only upper bounds, and one is disputed. On the old cases, which are no test of the changes, it grew the metal in 19 of the 24 that did (RPBE in 4, and rev-vdW-DF2 in 2 if every adsorbate crowds every other), and wrongly in 3 of the 11 that didn't. It was off by 78 K (16%; +58 K) in 18 lowest reported temperatures of growth, against 47 K for guessing, and by 267 K (50%; +255 K) in 8 of decomposition, or 126 K (24%; +37 K) with graphite, against 86 K. Temperatures outside 50 to 650 °C count as those ends, and without graphite 9 of the 15 precursors didn't decompose below 650 °C. Most of the processes that grew the metal burn the ligands of Ru, Rh or Ir, and none confirms the model's growth from a chloride, or of a silicide or an aluminide. The model also missed our pass mark on published processes for Co, Cu, Ni, Pt, W and four nitrides, with no silicide or aluminide among them. They were listed beforehand, but the model was then changed after runs on closely related cycles, and a few weren't calculated. In rev-vdW-DF2 it grew the metal in 13 of 15 that did (7 if every adsorbate crowds every other, and 4 in RPBE), though two of those were only a Cu precursor's own decomposition. The count stayed at 13 until more of nitrogen's steps were added, which made it 14, but that came after these results had been seen, so the gain is no test. It grew the metal in just 2 of 12 more that had been set aside as poorer tests. It grew a conducting nitride in 2 of 10 that did, and only from 450 °C. Of 28 that gave an oxide, another nitride or nothing, it wrongly grew the conductor in 11 (4 with that crowding), and nothing in 14. With O₂ or O₃ as the only co-reactant, all 12 processes of Co, Cu, Ni and W really gave oxides, but it gave the metal in 7. It was off by a mean 122 K (23% of the absolute temperature; +89 K with its sign) in 11 lowest reported temperatures of growth, most of all on the nitrides, against 79 K for guessing their median. In 11 temperatures of decomposition, many only bounds and none on Cu or Ni, it was off by 264 K (51%; +264 K), or 135 K (26%; +84 K) with graphite, against 66 K. Those figures count as 650 °C the 2 that didn't grow below that, and the 7 that didn't decompose (1 with graphite)."], "members": [{"member": "η₂-CuAl(001)", "note": "For this halide the functionals may err downhill. rev-vdW-DF2's enthalpy of 1/4 [CuCl]4(g) → Cu(s) + 1/2 Cl2(g) at 25 °C is 0.72 eV, 28% under ωB97M-V's 1.00 (which uses the metal's measured sublimation), and optB88-vdW's is near it. So their growth, above all by the precursor alone, may be false or begin too cold. Any metal from the precursor by itself grows at this compound face's rates, though it would soon cover the face, so such growth may be false. In rev-vdW-DF2 CuCl's dose is over 10,000 times its vapour pressure at 50 °C, so it would probably just condense there. The model doesn't let it, so any growth there may be false. At 175 °C in optB88-vdW the cycles don't settle, but swing, and their mean is given. Such swings need the model's uniform layer, and may not be real. In rev-vdW-DF2 at 150 to 400 °C a dose converts or removes nearly all of the main solid in the one layer within reach, so with a deeper reach it might go on. Near or below the simulated amounts of Cl*, DFT's layers rebuild the face or react, so their saturation is unsure, and a real face may go on reacting.", "rev-vdW-DF2": 0.0, "r²SCAN+rVV10": 0.0, "optB88-vdW": 0.0, "RPBE": 0.0}, {"member": "θ-CuAl₂(001)", "note": "For this halide the functionals may err downhill. rev-vdW-DF2's enthalpy of 1/4 [CuCl]4(g) → Cu(s) + 1/2 Cl2(g) at 25 °C is 0.72 eV, 28% under ωB97M-V's 1.00 (which uses the metal's measured sublimation), and optB88-vdW's is near it. So their growth, above all by the precursor alone, may be false or begin too cold. Any metal from the precursor by itself grows at this compound face's rates, though it would soon cover the face, so such growth may be false. In rev-vdW-DF2 CuCl's dose is over 10,000 times its vapour pressure at 50 °C, so it would probably just condense there. The model doesn't let it, so any growth there may be false. Growth counts as self-limited at 300 to 575 °C in RPBE, though it's unlimited at a lower temperature. Only thresholds tell the two apart, so it may still rise in step with the dose. At 200 to 225 °C in RPBE the cycles don't settle, but swing, and their mean is given. Such swings need the model's uniform layer, and may not be real. In rev-vdW-DF2 at 150 to 225 °C a dose converts or removes nearly all of the main solid in the one layer within reach, so with a deeper reach it might go on. Near or below the simulated amounts of Cu*, Cl* and N*, DFT's layers rebuild the face or react, so their saturation is unsure, and a real face may go on reacting.", "rev-vdW-DF2": 0.0, "r²SCAN+rVV10": 0.0, "optB88-vdW": 0.0, "RPBE": 0.0}, {"member": "θ-CuAl₂(101)", "note": "For this halide the functionals may err downhill. rev-vdW-DF2's enthalpy of 1/4 [CuCl]4(g) → Cu(s) + 1/2 Cl2(g) at 25 °C is 0.72 eV, 28% under ωB97M-V's 1.00 (which uses the metal's measured sublimation), and optB88-vdW's is near it. So their growth, above all by the precursor alone, may be false or begin too cold. Any metal from the precursor by itself grows at this compound face's rates, though it would soon cover the face, so such growth may be false. In rev-vdW-DF2 CuCl's dose is over 10,000 times its vapour pressure at 50 °C, so it would probably just condense there. The model doesn't let it, so any growth there may be false. In rev-vdW-DF2 at 225 to 400 °C a dose converts or removes nearly all of the main solid in the one layer within reach, so with a deeper reach it might go on. Near or below the simulated amounts of Cu* and Cl*, DFT's layers rebuild the face or react, so their saturation is unsure, and a real face may go on reacting.", "rev-vdW-DF2": 0.0, "r²SCAN+rVV10": 0.0, "optB88-vdW": 0.0, "RPBE": 0.0}], "agreement": {"margin": 25.0, "all methods but RPBE": {"on_each_member's_sign": {"agree": 0, "disagree": 0, "too_close_to_tell": 3}, "on_each_pair's_order": {"agree": 0, "disagree": 0, "too_close_to_tell": 3}}, "all methods": {"on_each_member's_sign": {"agree": 0, "disagree": 0, "too_close_to_tell": 3}, "on_each_pair's_order": {"agree": 0, "disagree": 0, "too_close_to_tell": 3}}, "r²SCAN+rVV10 against rev-vdW-DF2": {"on_each_member's_sign": {"agree": 0, "disagree": 0, "too_close_to_tell": 3}, "on_each_pair's_order": {"agree": 0, "disagree": 0, "too_close_to_tell": 3}, "mean_difference": 0.0, "mean_absolute_difference_as_percent_of_the_mean_size": null, "mean_absolute_difference_in_changes_between_members_as_percent_of_their_mean_size": null}, "optB88-vdW against rev-vdW-DF2": {"on_each_member's_sign": {"agree": 0, "disagree": 0, "too_close_to_tell": 3}, "on_each_pair's_order": {"agree": 0, "disagree": 0, "too_close_to_tell": 3}, "mean_difference": 0.0, "mean_absolute_difference_as_percent_of_the_mean_size": null, "mean_absolute_difference_in_changes_between_members_as_percent_of_their_mean_size": null}, "RPBE against rev-vdW-DF2": {"on_each_member's_sign": {"agree": 0, "disagree": 0, "too_close_to_tell": 3}, "on_each_pair's_order": {"agree": 0, "disagree": 0, "too_close_to_tell": 3}, "mean_difference": 0.0, "mean_absolute_difference_as_percent_of_the_mean_size": null, "mean_absolute_difference_in_changes_between_members_as_percent_of_their_mean_size": null}}}]}